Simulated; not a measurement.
{"material": "I4/mmm La₂O₂Te(102) on R-3m Sb₂Te₃(0001)", "family": "junctions of semiconductors and insulators", "design": {"substrate": "Sb2Te3", "film": "La2O2Te", "fit": 1}, "method": "One abrupt interface between two stoichiometric slabs in vacuum, at 0 K, with the film strained to the substrate. Indices are on the axes of each space group's standard setting. Each crystal was relaxed beforehand in r²SCAN+rVV10 in VASP. The learned potential PET-MAD ranked its faces and endings, and with D3 chose the arrangement, and but for magnetic metals and some other magnets set the film's thinning and inner displacements and each slab's far face, which DFT holds as they are. r²SCAN+rVV10 in our DFT code (PAW, 480 eV, dipole correction) relaxed up to 6 Å on each side of the interface, and the same atoms of each slab alone, for up to three pairs of endings. The values are those of the pair with the highest work of separation less the cost of its two cuts, which is the potential's. Band edges are those of the unstrained bulk crystals in HSE06, plus any spin–orbit shift, lined up by the atoms' potentials in each slab's middle, and followed to the interface along any field there. The spin–orbit shifts of Sb₂Te₃ are HSE06's own, on that build. They're how far the whole zone's edges move, against the mean potential, when the coupling is turned on. The spin–orbit shifts of La₂O₂Te are from r²SCAN in VASP.", "check_against_measurements": {"summary": "The valence offsets were compared with published measurements on 103 pairs, whatever face was measured, and the conduction offsets on 40, many of them derived from measured gaps. They were 0.91 and 0.93 eV off (root mean square). Half of the valence offsets were within 0.38 eV, but 19 missed by over 1 eV, and the worst by 3.9 eV. Sorted afterwards, those with a face that is said to be made neutral by a partly filled plane, or with a warning of a field, did no better than predicting no change, and those with a gap of over 6 eV were about 1.2 eV off. The work and the dipole are unchecked. About a fifth of the library was added after this comparison: most of its magnets, ordered alloys and semimetals, every crystal of over 24 atoms, and those with Pr, Nd or a noble gas.", "properties": {"valence offset": {"bar": "missed, with a mean error in a change of 0.92 eV, against a bar of 0.35 and 1.76 for predicting no change", "least_change_taken_as_resolved": "0.95 eV"}, "conduction offset": {"bar": "missed, with a mean error in a change of 0.70 eV, against a bar of 0.35 and 1.42 for predicting no change", "least_change_taken_as_resolved": "0.95 eV"}}}, "known_limit": "Our DFT code often warns that a k-mesh, which is shifted off Γ, lacks the crystal's symmetry. For 107 bulk crystals with that warning, the HSE06 gaps were within 0.1 eV of VASP's. Its effect on the slabs is untested.", "warnings": ["Nothing tests how far the two crystals would react in time, or whether this interface could be grown. Other faces, endings or oxygen contents can give very different values."], "caution": "Some of these results are doubtful; see the notes after them.", "substrate": {"formula": "Sb2Te3", "space_group": "R-3m", "lattice_lengths_A": [4.282, 4.282, 31.137], "face": "(0001)", "cells_in_the_ending": 1, "outer_planes_before_relaxing": "Te, Sb at 1.7 Å", "on_the_relaxed_bare_face": "each element's outermost atom lies at a depth of 0.0 Å for Te and 1.7 Å for Sb", "hse06_gap_eV": null, "r2scan_rvv10_gap_without_spin_orbit_coupling_eV": 0.32, "spin_orbit_coupling_included": true, "bare_ionisation_energy_eV": null, "bare_electron_affinity_eV": null}, "film": {"formula": "La2O2Te", "space_group": "I4/mmm", "lattice_lengths_A": [4.113, 4.113, 13.07], "face": "(102)", "cells_in_the_ending": 1, "outer_planes_before_relaxing": "La, O₂Te at 0.6 Å, La at 1.3 Å, La at 1.7 Å", "on_the_relaxed_bare_face": "each element's outermost atom lies at a depth of 0.0 Å for La, 0.4 Å for O and 0.4 Å for Te", "note": "The lattice lengths are the unstrained crystal's, and the bare levels the strained film's.", "hse06_gap_eV": 2.61, "r2scan_rvv10_gap_without_spin_orbit_coupling_eV": 2.46, "spin_orbit_coupling_included": true, "bare_ionisation_energy_eV": 3.74, "bare_electron_affinity_eV": 1.13}, "fit": "1 cell of La₂O₂Te(102) on 4 of Sb₂Te₃(0001), with [010] along [1-210], in 63.5 Å² and 115 atoms; the film is strained by +4.1% and −4.0% in the plane and +0.5% along its normal", "values": {"valence_offset_eV": null, "conduction_offset_eV": null, "work_of_separation_J_per_m2": 0.39, "shortest_distance_across_A": 3.52, "interface_dipole_eV": -0.76, "alignment": null}, "standard_errors": {}, "definitions": {"valence_offset_eV": "The film's valence edge less the substrate's.", "conduction_offset_eV": "The film's conduction edge less the substrate's.", "work_of_separation_J_per_m2": "The energy to part the interface into two relaxed slabs, with the film still strained.", "shortest_distance_across_A": "The shortest distance between an atom of the substrate and one of the film.", "interface_dipole_eV": "How far joining raises the film's levels against the substrate's, from where a common vacuum level puts them."}, "search": ["the learned potential PET-MAD, with D3's dispersion, relaxed 32 placings, and has a work of separation of 0.51 J/m² for this one", "Sb₂Te₃ ends, before relaxing and in one cell of its face, in Te, Sb at 1.7 Å", "La₂O₂Te ends, before relaxing and in one cell of its face, in La, O₂Te at 0.6 Å, La at 1.3 Å, La at 1.7 Å"], "other_endings": [], "bonding": "shortest distance across 3.52 Å (Te–Te, the film's atom first); contacts within 1.17 times their covalent radii and 0.7 Å of both atoms' shortest: La–Te 6.3 per nm² at 3.54–3.57 Å", "structure": {"cell_A": [[4.282, 0.0, 0.0], [0.0, 14.834, 0.0], [0.0, 0.0, 64.0]], "symbols": "Te Sb Te Sb Te Te Sb Te Sb Te Te Sb Te Sb Te Te Sb Te Sb Te Te Sb Te Sb Te Te Sb Te Sb Te Te Sb Te Sb Te Te Sb Te Sb Te Te Sb Te Sb Te Te Sb Te Sb Te Te Sb Te Sb Te Te Sb Te Sb Te La O O Te La La O O Te La La O O Te La La O O Te La La O O Te La La O O Te La La O O Te La La O O Te La La O O Te La La O O Te La La O O Te La", "substrate_atoms": 60, "positions_from_the_learned_potential_A": [[0.0, 0.0, 7.54], [2.15, 1.24, 9.23], [0.0, 2.47, 11.21], [2.14, 3.71, 13.17], [2.14, 1.24, 14.87], [0.0, 2.47, 17.9], [0.0, 0.0, 19.6], [2.14, 1.24, 21.58], [4.28, 2.47, 23.55], [2.14, 3.71, 25.25], [2.14, 1.24, 28.28], [0.0, 2.47, 29.98], [4.28, 0.01, 31.99], [2.14, 1.27, 33.9], [4.28, 2.49, 35.64], [2.15, 3.71, 7.54], [0.0, 4.95, 9.23], [2.14, 6.18, 11.21], [4.28, 7.42, 13.17], [4.28, 4.94, 14.87], [2.14, 6.18, 17.9], [2.14, 3.71, 19.6], [4.28, 4.94, 21.58], [2.14, 6.18, 23.55], [4.28, 7.42, 25.25], [0.0, 4.94, 28.28], [2.14, 6.18, 29.98], [2.14, 3.73, 32.03], [4.28, 4.96, 33.99], [2.14, 6.23, 35.72], [0.0, 7.42, 7.54], [2.15, 8.66, 9.23], [0.0, 9.89, 11.21], [2.14, 11.13, 13.17], [2.14, 8.65, 14.87], [0.0, 9.89, 17.9], [0.0, 7.42, 19.6], [2.14, 8.65, 21.58], [4.28, 9.89, 23.55], [2.14, 11.13, 25.25], [2.14, 8.65, 28.28], [0.0, 9.89, 29.98], [4.28, 7.43, 32.0], [2.14, 8.63, 33.95], [4.27, 9.88, 35.66], [2.15, 11.13, 7.54], [0.0, 12.36, 9.23], [2.14, 13.6, 11.21], [4.28, 14.83, 13.17], [4.28, 12.36, 14.87], [2.14, 13.6, 17.9], [2.14, 11.13, 19.6], [4.28, 12.36, 21.58], [2.14, 13.6, 23.55], [4.28, 14.83, 25.25], [0.0, 12.36, 28.28], [2.14, 13.6, 29.98], [2.14, 11.08, 31.91], [4.27, 12.26, 33.82], [2.14, 13.56, 35.52], [4.27, 13.2, 56.46], [2.13, 6.87, 55.93], [2.13, 14.07, 56.07], [2.12, 10.6, 56.08], [4.26, 7.81, 55.47], [2.12, 4.85, 54.8], [4.27, 13.34, 54.26], [4.26, 5.85, 54.29], [4.26, 2.21, 54.34], [2.13, 14.37, 53.75], [4.26, 11.27, 53.12], [2.12, 4.91, 52.5], [2.13, 12.29, 52.55], [2.13, 8.58, 52.57], [4.26, 5.87, 51.9], [2.12, 2.84, 51.4], [4.26, 11.28, 50.8], [4.27, 3.84, 50.81], [4.27, 0.14, 50.8], [2.12, 12.24, 50.2], [4.26, 9.24, 49.66], [2.12, 2.81, 49.05], [2.12, 10.2, 49.06], [2.12, 6.51, 49.05], [4.26, 3.77, 48.45], [2.12, 0.77, 47.91], [4.26, 9.18, 47.3], [4.27, 1.73, 47.31], [4.27, 12.87, 47.3], [2.12, 10.14, 46.7], [4.26, 7.13, 46.16], [2.12, 0.71, 45.55], [2.12, 8.1, 45.56], [2.12, 4.4, 45.55], [4.26, 1.67, 44.95], [2.12, 13.5, 44.41], [4.26, 7.08, 43.8], [4.27, 14.46, 43.81], [4.27, 10.77, 43.8], [2.13, 8.07, 43.19], [4.26, 5.07, 42.63], [2.13, 13.46, 42.09], [2.13, 6.02, 42.06], [2.12, 2.35, 42.08], [4.26, 14.45, 41.47], [2.13, 11.39, 40.87], [4.27, 5.1, 40.26], [4.27, 12.4, 40.38], [4.26, 8.69, 40.29], [2.12, 6.09, 39.7], [4.26, 3.11, 39.08], [2.13, 11.66, 38.62], [2.12, 4.03, 38.7], [2.11, 0.36, 38.74], [4.27, 12.41, 38.1]], "relaxed_positions_A": [[0.0, 0.0, 7.54], [2.15, 1.24, 9.23], [0.0, 2.47, 11.21], [2.14, 3.71, 13.17], [2.14, 1.24, 14.87], [0.0, 2.47, 17.9], [0.0, 0.0, 19.6], [2.14, 1.24, 21.58], [4.28, 2.47, 23.55], [2.14, 3.71, 25.25], [2.14, 1.24, 28.28], [0.0, 2.47, 29.98], [4.28, 0.01, 31.97], [2.14, 1.26, 33.92], [4.28, 2.46, 35.65], [2.15, 3.71, 7.54], [0.0, 4.95, 9.23], [2.14, 6.18, 11.21], [4.28, 7.42, 13.17], [4.28, 4.94, 14.87], [2.14, 6.18, 17.9], [2.14, 3.71, 19.6], [4.28, 4.94, 21.58], [2.14, 6.18, 23.55], [4.28, 7.42, 25.25], [0.0, 4.94, 28.28], [2.14, 6.18, 29.98], [2.14, 3.74, 32.03], [4.28, 4.94, 34.01], [2.14, 6.22, 35.73], [0.0, 7.42, 7.54], [2.15, 8.66, 9.23], [0.0, 9.89, 11.21], [2.14, 11.13, 13.17], [2.14, 8.65, 14.87], [0.0, 9.89, 17.9], [0.0, 7.42, 19.6], [2.14, 8.65, 21.58], [4.28, 9.89, 23.55], [2.14, 11.13, 25.25], [2.14, 8.65, 28.28], [0.0, 9.89, 29.98], [4.28, 7.41, 31.99], [2.14, 8.61, 33.97], [4.28, 9.87, 35.65], [2.15, 11.13, 7.54], [0.0, 12.36, 9.23], [2.14, 13.6, 11.21], [4.28, 14.83, 13.17], [4.28, 12.36, 14.87], [2.14, 13.6, 17.9], [2.14, 11.13, 19.6], [4.28, 12.36, 21.58], [2.14, 13.6, 23.55], [4.28, 14.83, 25.25], [0.0, 12.36, 28.28], [2.14, 13.6, 29.98], [2.14, 11.08, 31.9], [4.28, 12.28, 33.83], [2.14, 13.6, 35.57], [4.27, 13.25, 56.51], [2.13, 6.91, 55.98], [2.13, 14.12, 56.12], [2.12, 10.64, 56.13], [4.26, 7.86, 55.53], [2.12, 4.89, 54.85], [4.27, 13.39, 54.31], [4.26, 5.9, 54.34], [4.26, 2.26, 54.39], [2.13, 14.41, 53.81], [4.26, 11.32, 53.17], [2.12, 4.96, 52.55], [2.13, 12.34, 52.61], [2.13, 8.63, 52.62], [4.26, 5.92, 51.95], [2.12, 2.88, 51.45], [4.26, 11.33, 50.85], [4.27, 3.88, 50.86], [4.27, 0.19, 50.85], [2.12, 12.29, 50.25], [4.27, 9.29, 49.71], [2.12, 2.86, 49.1], [2.12, 10.25, 49.11], [2.12, 6.56, 49.1], [4.26, 3.82, 48.5], [2.12, 0.82, 47.96], [4.26, 9.23, 47.35], [4.27, 1.78, 47.36], [4.27, 12.92, 47.35], [2.12, 10.18, 46.75], [4.27, 7.18, 46.21], [2.12, 0.76, 45.6], [2.12, 8.14, 45.62], [2.12, 4.45, 45.6], [4.26, 1.72, 45.0], [2.12, 13.55, 44.46], [4.26, 7.12, 43.85], [4.27, 14.51, 43.87], [4.27, 10.82, 43.85], [2.12, 8.11, 43.24], [4.26, 5.09, 42.69], [2.12, 13.47, 42.11], [2.12, 6.04, 42.11], [2.12, 2.37, 42.07], [4.27, 14.46, 41.52], [2.13, 11.38, 40.91], [4.26, 5.1, 40.3], [4.27, 12.4, 40.41], [4.26, 8.7, 40.31], [2.12, 6.1, 39.78], [4.26, 3.13, 39.13], [2.13, 11.65, 38.62], [2.12, 4.07, 38.67], [2.12, 0.36, 38.7], [4.27, 12.42, 38.16]], "largest_force_eV_per_A": 0.013}, "notes_on_the_results": {"warnings": ["Over the whole zone, and with spin–orbit coupling, HSE06 leaves Sb₂Te₃ next to no gap, so it has no band edges to line up."], "why_null": "Values of hse06_gap_eV, bare_ionisation_energy_eV, bare_electron_affinity_eV, valence_offset_eV, conduction_offset_eV and alignment that aren't known to be sound are left out."}, "run_times": ["structure search with the learned potential PET-MAD and D3 (115 atoms): 137 s on 16 vCPUs (AMD EPYC).", "r²SCAN+rVV10 potentials and edges of a bulk crystal in our DFT code, 2 runs (5 atoms): 5 to 6 s each on 16 vCPUs (AMD EPYC).", "HSE06 band edges of a bulk crystal in our DFT code, 2 runs (5 atoms): 10 to 17 s each on 16 vCPUs (AMD EPYC, Intel Xeon).", "r²SCAN+rVV10 relaxation of a slab in our DFT code, 3 runs (55 to 115 atoms): 45 to 1,046 s each on 16 vCPUs (AMD EPYC).", "r²SCAN+rVV10 single point of a slab in our DFT code, 3 runs (55 to 115 atoms): 34 to 812 s each on 16 vCPUs (AMD EPYC).", "HSE06 band edges of Sb₂Te₃, at listed points and over the zone, in our DFT code (5 atoms): 10 s on 16 vCPUs (AMD EPYC).", "HSE06 band edges of Sb₂Te₃ over the zone, without and with spin–orbit coupling, each started from r²SCAN, in our DFT code (5 atoms): 398 s on 16 vCPUs (Intel Xeon).", "HSE06 band edges of La₂O₂Te, at listed points and over the zone, in our DFT code (5 atoms): 12 s on 16 vCPUs (Intel Xeon)."]}